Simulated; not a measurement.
{"reaction": "Ru(CH3)Cp(CO) + SiH4 → RuH(SiH3)(CH3)Cp(CO)", "what": "Oxidative addition in the gas: the metal inserts into the Si–H bond of SiH4.", "abbreviations": {"Cp": "cyclopentadienyl, C5H5"}, "about": "One reaction of two uncharged molecules in the gas. The first is a precursor for atomic layer or chemical vapour deposition, a fragment of one or the product of its earlier exchanges, and the other a co-reactant, etchant, by-product or radical that it may meet. Such reactions run where doses overlap, and are only analogues of those on a surface. The reaction was listed by rule, so the same pair may react faster in another way, and its molecules may never have been made. Each is taken as a monomer, though some, such as BH3 and many of Al's, dimerise. Formulas show which atoms are joined, and no multiple bonds.", "method": {"program": "PySCF 2.15.1, in Gaussian basis sets with density fitting. Elements beyond Kr have scalar-relativistic core potentials, and lighter ones no relativity.", "search": "The learned potential OrbMol-v2 searched each molecule's shapes, conformers and spins. It sought the path from random guesses with the bonds half made, and by drawing the free molecules together, and followed each saddle down on both sides. Isomers of one complex are taken to interconvert freely.", "structures": "The lowest few forms of each molecule and the lowest path's saddles were relaxed in ωB97X-D3(BJ), in def2-TZVP with def2-SVP on C and H. So were that path's intermediates, and the reactants' complex and the deepest one where the potential binds them by over 34 kJ/mol, in one whole spin. That functional also gave the harmonic vibrations (by finite differences), the dipoles, the Mayer bond orders and the Hirshfeld charges, whose free atoms are spherical, spin-restricted Hartree–Fock ones.", "energies": "Single points on those structures in def2-TZVPD, with no counterpoise correction. ωB97M-V is the main method, and each molecule has the spin that is lowest in it. Open shells are unrestricted, and so is a singlet saddle, pair's complex or molecule with a partly filled d shell, where ωB97X-D3(BJ) finds that lower. Those states were tested for stability only in that functional, from which the others start. The d⁰ molecules of Cr, Ru and Os were tested too, unless a doubt says otherwise, but are taken as open shells only where all four functionals prefer that by 8 kJ/mol or more, since exact exchange favours it. Other singlet molecules are restricted and untested. r²SCAN has no exact exchange, and usually puts barriers too low. Spin–orbit coupling is left out, but for the levels of free O, OH and halogen atoms, which are from separate first-order PBE0 runs in our DFT code.", "thermal_terms": "Ideal gases at 1 bar, of rigid rotors with unscaled harmonic vibrations, each in one conformer. The entropy of modes under about 100 cm⁻¹ is damped by Grimme's formula. All the methods share these terms.", "rates": "Transition-state theory from the free reactants over each saddle, with Eckart's tunnelling. That is in series with their meeting, as hard spheres 5 Å across, and with the products' parting, by detailed balance with such a meeting (or for a single product, with its falling apart at kT/h). They're forward rates, in the limit of high pressure, with any complex in a steady state. An error of 10 kJ/mol changes one eightfold at 300 °C. The shared entropies' error can be tenfold too, and isn't in the spread."}, "known_errors": ["Against measurements on small molecules, ωB97M-V missed three of our five marks. Its reaction enthalpies are off by 7 kJ/mol on average (8%) in 27 cases with no transition metal, which passed, and by 20 (24%) in 14 with one, which missed. Its 16 rates of abstraction are off threefold on average, which passed. Its 12 other rates are off twentyfold, and their changes between like cases by 106%, which missed. The worst are its only two of transition metals: Ti(NMe2)4 with NH3 is ten million times too slow, for no known reason, and Fe(CO)4 with H2, which changes spin, 20,000 times too fast. Its 20 activation energies are off by 7 kJ/mol (42%), which missed. In that order CCSD(T), which lacks that Ti case, is off by 6%, 16%, elevenfold, eightfold and 21%. Four more cases have no calculated rate. Nearly all the rates are of silanes and germanes, and none is of Mo, W, Ru, Rh or Ir, nor of an exchange between centres, a silylation, an addition to an oxo or a transfer of O.", "In 47 random cases with a rate, most of them small, a separate search from other random starts gave one over ten times higher in 1 (2%), by 300,000 times, and over ten times lower in 2.", "DFT refines only the potential's lowest saddle for a stage, unless that fails. "], "molecules": {"Ru(CH3)Cp(CO)": {"spin": "singlet", "charges_e": ["Ru +0.32"], "dipole_D": 2.62, "symmetry_number": 1}, "SiH4": {"spin": "singlet", "reacting_bonds": ["Si–H 1.48 Å, order 0.96"], "charges_e": ["Si +0.29"], "dipole_D": 0.0, "symmetry_number": 12}, "RuH(SiH3)(CH3)Cp(CO)": {"spin": "singlet", "reacting_bonds": ["Ru–Si 2.37 Å, order 0.81", "Ru–H 1.60 Å, order 0.64"], "charges_e": ["Ru +0.31"], "dipole_D": 3.5, "symmetry_number": 1}}, "the_parted_bond_in_the_product": "Si–H 1.93 Å, order 0.26", "reaction_enthalpy_at_298_K_kJ_mol": {"ωB97M-V": -146.5, "PW6B95-D3(BJ)": -141.5, "PBE0-D3(BJ)": -158.3, "r²SCAN-D4": -158.5, "range": "17.0 kJ/mol, 11% of their mean size", "signs": "agree"}, "of_which_zero_point_kJ_mol": 16.3, "reaction_entropy_at_298_K_J_mol_K": -162.4, "ωB97M-V_reaction_free_energy_at_1_bar_kJ_mol": {"100 °C": -85.9, "200 °C": -69.7, "300 °C": -53.7, "400 °C": -37.9}, "paths": [{"whole_spin": "singlet", "tries": 72, "path": "The lowest found. A lower one may exist.", "stages": [{"no_barrier": "On the potential the free reactants can fall together into the product with no barrier. ωB97X-D3(BJ) single points at 22 places on that approach, from +6 to -169 kJ/mol over those molecules in their lowest spins, show none over 4 kJ/mol, though one between two of them wouldn't show, and that functional and basis tend to bind more than ωB97M-V does."}]}], "rates": {"no_saddle": "The methods enter only by the reaction's free energy, so their agreement says nothing of the rate's error.", "°C": [100, 200, 300, 400], "log10_rate_constant_cm3_per_molecule_and_s": {"hard spheres": [-9.4, -9.3, -9.3, -9.3]}, "ωB97M-V_log10_chance_per_collision": [0.0, 0.0, 0.0, 0.0], "ωB97M-V_limited_at_300_°C_by": "the reactants' meeting, so this is only a ceiling, and the need to line up can make the real rate far lower"}, "doubts": ["A single product has to lose its energy in collisions, so at a reactor's low pressure the rate can be far lower, or the product may fall apart in another way."], "notes_on_the_results": {"doubts": ["In the product the parted bond is only 0.45 Å longer than it was, so some of it remains, as a bridge or as in a σ complex."]}, "run_times": ["search over shapes, conformers and spins, with the learned potential OrbMol-v2, 3 runs (5 to 22 atoms): 13 to 184 s each on 4 vCPUs (AMD EPYC, Intel Xeon).", "ωB97X-D3(BJ) relaxations and vibrations, and single points in four functionals, in PySCF, 2 runs (17 to 22 atoms): 2,009 to 4,965 s each on 8 vCPUs (AMD EPYC).", "ωB97X-D3(BJ) relaxations and vibrations, and single points in four functionals, in PySCF (5 atoms): 24 s on 4 vCPUs (AMD EPYC).", "search for a reaction's path, with the learned potential OrbMol-v2 (22 atoms): 1,072 s on 16 vCPUs (AMD EPYC).", "ωB97X-D3(BJ) single points along a path, in PySCF (22 atoms): 1,118 s on 8 vCPUs (Intel Xeon)."]}